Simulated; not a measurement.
{"formula": "CrTi6S12", "space_group": "C2/m", "property": "orbital make-up of the electronic states", "method": {"name": "r²SCAN, with Löwdin's projections of the states", "program": "our DFT code", "known_error": "In our tests on 61 crystals, our DFT code and VASP agreed within 0.05 eV on a centre and 1 point on a share nine times in ten, but another choice of orbitals often changes a share by 10 to 60% of itself, and typically moves a centre by 0.1 eV, or by 0.3 for an early metal's d and 0.7 for a metal's p."}, "notes": ["Our DFT code projects the states on free atoms' orbitals, made orthogonal by Löwdin's method, and our own script averages over energy, so counts and shares are approximate.", "A shell's centre is the mean energy of the middle 80% of its filled states, over all its element's atoms, and its marks are the means around their 10% and 90% points. Its count includes its share of the bonds, so a formally empty shell has one too.", "Energies are from the Fermi level, and states are counted down to −17 eV. A shell may have gaps between its marks, so its centre is a mean and needn't be a level. Weight in a distant band can pull a mark far out, and the centre too.", "Densities of states are of both spins, and are converged to about 5%, except beside narrow peaks and in dips. Those at the Fermi level are averaged over about 0.1 eV, so beside a steep edge they take in its tail.", "The rest of the states lies in shells that aren't named, such as most elements' outer s, or in no orbital, as between the atoms. Most metals' empty p shells aren't projected on, so their neighbours' counts and shares take in part of that weight.", "The remaining notes are on the crystal's structure and ground state.", "Without a U, r²SCAN can turn an insulating sulfide or selenide with moments into a metal, as r²SCAN did GaV₄S₈ in our tests, though most such metals had no gap in HSE06 either.", "r²SCAN can give a metal moments that are too large, or that the real one lacks, and can choose the wrong order."], "structure": {"cell": {"a": 13.044, "b": 10.237, "c": 5.919, "beta": 116.67}, "sites": [["Cr", "2a", 0, 0, 0], ["Ti", "4i", 0.2627, 0, 0.2651], ["Ti", "8j", 0.249, 0.3329, 0.2534], ["S", "4i", 0.1278, 0, 0.4544], ["S", "4i", 0.3719, 0, 0.0315], ["S", "8j", 0.1256, 0.3308, 0.459], ["S", "8j", 0.1287, 0.1641, 0.9648]], "relaxed_in": "r²SCAN", "starting_structure": "a guess, made by putting other elements into another crystal's structure, and relaxing or resizing it with learned potentials"}, "values": {"filled_shells": {"Cr 3d": {"electrons_per_atom": 4.8, "centre_eV": -2.91, "lower_mark_eV": -5.9, "upper_mark_eV": -1.0}, "Ti 3d": {"electrons_per_atom": 2.7, "centre_eV": -3.54, "lower_mark_eV": null, "upper_mark_eV": -0.7}, "S 3p": {"electrons_per_atom": 4.6, "centre_eV": -3.74, "lower_mark_eV": -5.6, "upper_mark_eV": -1.9}}, "states_at_the_fermi_level_per_eV_per_atom": 0.36, "mean_states_per_eV_per_atom_in_ranges_from_the_fermi_level": {"−1.5 to 0 eV": 0.21, "−0.3 to 0 eV": 0.29, "0 to 0.3 eV": 0.56, "0 to 1.5 eV": 0.93}, "shares_at_the_fermi_level_percent": {"Ti 3d": 71, "S 3p": 15, "Cr 3d": 9, "the rest": 5}, "states_at_the_fermi_level_per_eV_per_atom_of_its_element": {"Cr 3d": 0.58, "Ti 3d": 0.8, "S 3p": 0.087}}, "ground_state": {"method": "r²SCAN", "program": "our DFT code", "energy_above_hull_meV_per_atom": 1, "magnetic_order": "antiferromagnetic"}, "notes_on_the_results": {"notes": ["Part of Ti 3d lies far down, among the s bands, which pull its lower mark down to −8.4 eV, so that isn't given as a value.", "Within 1.5 eV of the Fermi level the density of states, per eV and atom and averaged over about 0.1 eV, is highest (1.58) at +1.35 eV. Within 1.5 eV of the Fermi level it is lowest (0.018) at −0.80 eV."]}, "run_times": {"this_property": ["Our DFT code, r²SCAN single point with density of states (38 atoms, 5×5×5 k-mesh, 9×9×9 k-mesh for the density of states, spin-polarised): 5.6 min on 16 vCPUs (AMD EPYC)."]}}